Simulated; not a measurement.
{"material": "amorphous Ge₂₇Si₁₈Se₅₅", "family": "chalcogenide glasses", "design": {"Ge": 27, "As": 0, "Sb": 0, "Si": 18, "Ga": 0, "chalcogens": {"Se": 100}}, "nominal_atomic_percent": {"Ge": 27, "Si": 18, "Se": 55.0}, "method": "One small cell of this glass, which a learned potential quenched from the melt. r²SCAN-D3 in the DFT code relaxed the atoms without spin, in a cell whose volume the potential had set, and HSE06 was run on the result. A gap lies between a cell's highest filled and lowest empty levels at Γ. The gap without tail states leaves about four orbitals per hundred atoms out of each band. The formation energy is from the elements' crystals, with no correction. The quench is many orders of magnitude faster than any real melt's, and the glass has no hydrogen or pores, so a deposited film may be denser or lighter. This composition may crystallise or unmix when it is really melted. In tests r²SCAN-D3 lowered the potential's resting cells by 20 to 75 meV/atom, so the potential's structures are approximate.", "check_against_measurements": "None of these values has been checked against measurements.", "atoms_in_the_cell": {"Ge": 21, "Se": 43, "Si": 14}, "shows_crystalline_order": false, "formation_energy_ev_per_atom": -0.209, "r2scan_gap_ev": 1.052, "r2scan_gap_without_tail_states_ev": 1.662, "hse06_gap_ev": 1.41, "hse06_gap_without_tail_states_ev": 2.06, "relaxation": {"converged": true, "steps": 14, "energy_change_ev": -1.947, "largest_force_left_ev_per_angstrom": 0.049}, "structure_from_the_learned_potential": {"cubic_cell_side_angstrom": 13.13, "positions_angstrom": {"Ge": [[6.167, 2.5, 12.917], [5.305, 8.091, 3.705], [0.133, 9.259, 8.016], [4.42, 10.419, 2.875], [7.965, 3.574, 11.5], [10.235, 2.93, 1.969], [10.715, 12.865, 12.9], [5.388, 5.884, 9.858], [6.524, 1.356, 7.876], [11.552, 2.871, 11.653], [2.146, 0.318, 3.006], [7.14, 9.887, 1.06], [0.119, 9.022, 12.241], [5.109, 6.286, 0.363], [4.564, 0.727, 3.913], [11.891, 11.038, 11.516], [4.38, 12.479, 10.673], [4.399, 1.772, 11.311], [6.643, 1.984, 3.057], [2.535, 10.618, 10.013], [9.311, 13.112, 2.173]], "Se": [[0.818, 7.618, 3.315], [6.592, 11.522, 10.984], [1.244, 8.357, 10.202], [10.944, 5.611, 9.38], [9.815, 4.29, 13.017], [6.842, 7.438, 1.893], [12.136, 10.865, 2.077], [8.128, 11.367, 7.476], [5.218, 3.197, 9.314], [5.274, 3.897, 1.466], [6.975, 8.53, 5.372], [5.484, 11.78, 4.599], [4.391, 5.899, 4.157], [12.603, 1.281, 0.486], [8.869, 8.576, 10.04], [10.162, 8.274, 6.793], [8.808, 4.104, 3.715], [2.111, 10.898, 3.839], [7.063, 0.518, 1.069], [2.206, 2.66, 11.602], [11.488, 11.055, 8.994], [8.62, 10.692, 3.066], [9.355, 9.428, 13.042], [9.598, 2.92, 7.351], [4.763, 12.61, 8.147], [6.965, 5.975, 11.746], [2.069, 6.462, 7.097], [11.796, 5.546, 5.687], [12.485, 4.458, 2.193], [9.859, 1.156, 11.133], [7.401, 5.834, 7.981], [11.755, 1.79, 4.6], [0.216, 3.149, 8.216], [2.112, 9.44, 0.381], [0.769, 12.42, 10.841], [1.786, 3.542, 4.745], [8.348, 0.648, 4.672], [3.104, 13.074, 0.747], [5.224, 8.937, 8.778], [10.331, 7.499, 2.997], [5.178, 2.298, 5.936], [1.906, 10.89, 7.711], [12.286, 6.91, 12.894]], "Si": [[9.344, 6.987, 8.488], [11.445, 4.289, 7.567], [5.98, 7.514, 7.111], [12.692, 3.874, 4.422], [9.626, 9.87, 8.343], [6.31, 10.988, 8.796], [0.945, 9.644, 2.294], [1.845, 4.161, 6.959], [9.614, 2.481, 5.112], [4.131, 3.819, 7.291], [4.255, 6.066, 6.429], [12.266, 6.788, 2.03], [1.449, 0.73, 12.527], [10.265, 9.531, 1.96]]}}, "structure_relaxed_by_dft": {"cubic_cell_side_angstrom": 13.13, "positions_angstrom": {"Ge": [[6.427, 2.564, 13.049], [5.486, 8.251, 3.447], [0.252, 9.254, 8.074], [4.498, 10.491, 2.691], [8.019, 3.536, 11.309], [10.052, 3.088, 1.931], [10.574, 12.79, 12.93], [4.955, 5.248, 9.507], [6.613, 1.53, 7.944], [11.568, 2.73, 11.724], [1.999, 0.053, 3.234], [7.259, 10.02, 0.874], [0.194, 8.881, 12.082], [5.195, 6.218, 0.095], [4.489, 0.536, 3.877], [12.04, 11.053, 11.704], [4.349, 12.474, 10.55], [4.552, 1.569, 11.707], [6.45, 2.185, 3.415], [2.553, 10.641, 10.314], [9.24, 0.152, 2.295]], "Se": [[0.836, 7.487, 3.203], [6.474, 11.349, 11.053], [0.907, 7.886, 10.098], [10.809, 5.573, 9.379], [9.819, 4.321, 12.928], [6.928, 7.551, 1.603], [12.194, 10.843, 2.157], [8.319, 11.358, 7.722], [5.119, 2.769, 9.619], [5.214, 4.048, 1.311], [7.166, 8.505, 5.191], [5.517, 11.656, 4.596], [4.342, 6.193, 3.812], [12.527, 1.23, 0.66], [8.653, 8.348, 10.127], [10.128, 8.26, 6.94], [8.919, 4.299, 3.795], [2.226, 10.635, 3.889], [6.932, 0.541, 1.312], [2.309, 2.554, 11.721], [11.557, 10.886, 9.234], [8.63, 10.73, 3.035], [9.526, 9.512, 12.962], [9.68, 2.951, 7.37], [4.993, 12.659, 8.105], [6.91, 5.757, 11.469], [2.079, 6.786, 6.919], [11.817, 5.605, 5.698], [12.384, 4.455, 2.184], [9.977, 0.983, 11.011], [7.262, 5.768, 7.706], [11.742, 1.842, 4.607], [0.362, 3.436, 8.235], [2.097, 9.499, 0.31], [0.797, 12.516, 10.931], [1.774, 3.695, 4.681], [8.215, 0.765, 4.881], [3.008, 13.028, 0.936], [5.255, 8.922, 8.58], [10.262, 7.544, 2.981], [5.208, 2.518, 6.099], [1.99, 10.944, 7.993], [12.193, 6.917, 12.881]], "Si": [[9.155, 6.877, 8.475], [11.493, 4.342, 7.572], [5.989, 7.59, 6.849], [12.679, 3.906, 4.432], [9.656, 9.732, 8.63], [6.39, 10.922, 8.819], [0.981, 9.568, 2.288], [1.934, 4.468, 6.867], [9.592, 2.558, 5.116], [4.221, 4.272, 7.208], [4.168, 6.288, 6.054], [12.174, 6.785, 2.006], [1.381, 0.746, 12.729], [10.273, 9.581, 1.95]]}}, "run_times": ["a learned potential's quench at 0.5 K/ps in LAMMPS, 4 melts to a run, 4 runs (400 atoms): 4,458 to 8,470 s each on 4 vCPUs (AMD EPYC, Intel Xeon).", "a learned potential's quench of 6 small cells in LAMMPS (78 atoms): 211 s on 4 vCPUs (AMD EPYC).", "r²SCAN-D3 relaxation, 6 runs (78 to 82 atoms): 136 to 207 s each on 16 vCPUs (AMD EPYC, Intel Xeon).", "r²SCAN-D3 single point, 6 runs (78 to 82 atoms): 12 to 34 s each on 16 vCPUs (AMD EPYC, Intel Xeon).", "HSE06 single point, 6 runs (78 to 82 atoms): 24 to 94 s each on 16 vCPUs (AMD EPYC, Intel Xeon)."]}